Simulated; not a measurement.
{"formula": "In2PoS4", "space_group": "I4/m", "property": "band gap", "method": {"name": "HSE06, without phonons or spin–orbit coupling, but for the values that name the coupling", "program": "dft", "known_error": "In our tests on 150 semiconductors to which it gave 1 to 4 eV, HSE06 missed the measured gap by 0.3 eV on average, and was up to about 1 eV too narrow in ionic ones."}, "notes": ["HSE06's band edges were sought on its k-mesh, at points where the ground state's bands lie at or near their edges, and where its own levels pointed to a narrower gap. So a place that symmetry doesn't fix is usually taken from those bands, and is only rough.", "The change that spin–orbit coupling makes to the gap is from HSE06 made self-consistent with it.", "In our tests on 16 gaps under 4 eV, HSE06 with the coupling was 0.2 eV narrower than measured on average, and it can be 1 eV narrower in an ionic crystal.", "Coordinates of k are in the reciprocal axes of the conventional cell.", "The remaining notes are on the crystal's structure and ground state.", "Nearly all the compounds of Po from which the hull is built are copies of like elements' compounds, so a missing competing phase is likelier than usual."], "values": {"band_gap_eV": 2.21, "gap_type": "indirect", "valence_top_at": "near k = (0, 0, 0.57)", "conduction_bottom_at": "near k = (0.25, 0.14, 0)", "least_direct_gap_eV": 2.58, "least_direct_gap_at": "near k = (0.32, 0.19, 0)", "band_gap_with_spin_orbit_eV": 2.58, "least_direct_gap_with_spin_orbit_eV": 2.89}, "structure": {"cell": {"a": 7.396, "c": 6.743}, "sites": [["In", "4d", 0, 0.5, 0.25], ["Po", "2a", 0, 0, 0], ["S", "8h", 0.1798, 0.3283, 0]], "relaxed_in": "r²SCAN+rVV10", "starting_structure": "a guess, made by putting other elements into another crystal's structure, with its cell estimated from like compounds, by learned potentials and a fit to DFT's volumes"}, "ground_state": {"method": "r²SCAN+rVV10", "program": "dft", "energy_above_hull_meV_per_atom": 14, "band_gap_eV": 1.7, "band_gap_with_spin_orbit_eV": 1.99, "magnetic_order": "none"}, "run_times": {"this_property": ["HSE06 single point with band energies, 2 runs (7 atoms): 13 s (3×3×3 k-mesh, bands at 4 k-points) and 19 s (45 k-points, bands at 11 k-points) on 16 vCPUs (Intel Xeon).", "HSE06+SOC single point with band energies (7 atoms, 3×3×3 k-mesh, bands at 4 k-points): 62 s on 16 vCPUs (AMD EPYC).", "Together these used 25 vCPU-minutes."]}}